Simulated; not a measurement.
{"formula": "Ba3Sc2TeO9", "space_group": "P6_3mc", "property": "phonon spectrum", "method": {"name": "harmonic phonons by finite displacements in r²SCAN", "program": "The DFT code for the forces and phonopy 4.13 for the interpolation, with our own scripts for the force constants and sums", "known_error": "In our tests of r²SCAN on insulators without moments, the highest optical frequency at Γ, without any longitudinal shift, was typically 1.3% from the measured one (91 crystals) and the entropy at 298 K 1.2% (62), with nine in ten within about 6 and 4%, but one soft polar mode was 30% too low."}, "notes": ["The force constants are from frozen waves at 4 distinct wavevectors, on a superlattice that is at least 11 Å across.", "The LO–TO splitting is from Born charges and ε∞ found by perturbation theory with r²SCAN.", "The optical frequencies at Γ are without the shift of the longitudinal modes.", "The sums over the modes are given whether or not the crystal survives to each temperature, and leave out anharmonicity and thermal expansion.", "An instability between the calculated wavevectors could be missed, as could a weak one to a uniform strain.", "The Debye temperature is that of a Debye spectrum with the same mean frequency, and can lie far from the usual one, which rests on the sound waves.", "The dispersion's lines are in the reciprocal axes of the conventional cell, and run from Γ up to the wave that doubles the primitive cell. A point with * is interpolated, which is least sure for the lowest branches, and can make a real mode imaginary. At ζ = 0 the longitudinal modes have their shift for that direction.", "The values leave out spin–orbit coupling.", "The remaining notes are on the crystal's structure and ground state.", "The gap in r²SCAN is typically 20 to 30% too narrow, by our tests."], "values": {"has_imaginary_modes": false, "highest_frequency_cm-1": 804, "optical_frequencies_at_gamma_cm-1": [39, 49, 49, 51, 51, 61, 61, 72, 76, 87, 89, 89, 90, 96, 101, 101, 101, 102, 102, 106, 106, 108, 120, 120, 122, 122, 133, 157, 161, 161, 164, 180, 180, 213, 222, 222, 229, 229, 254, 256, 267, 283, 283, 293, 293, 314, 324, 324, 324, 324, 327, 327, 347, 347, 361, 385, 385, 385, 390, 396, 396, 411, 411, 412, 412, 416, 429, 471, 521, 551, 551, 552, 552, 578, 578, 578, 578, 620, 620, 621, 621, 628, 662, 698, 740, 796, 801], "highest_longitudinal_frequency_at_gamma_cm-1": 804, "frequencies_at_zone_boundary_cm-1": {"A": [30, 30, 30, 30, 61, 61, 61, 61, 63, 63, 63, 63, 81, 81, 92, 92, 92, 92, 100, 100, 103, 103, 103, 103, 122, 122, 122, 122, 145, 145, 147, 147, 171, 171, 171, 171, 225, 225, 225, 225, 246, 246, 255, 255, 289, 289, 289, 289, 322, 322, 322, 322, 338, 338, 338, 338, 370, 370, 392, 392, 392, 392, 403, 403, 411, 411, 411, 411, 426, 426, 521, 521, 551, 551, 551, 551, 578, 578, 578, 578, 620, 620, 620, 620, 662, 662, 739, 739, 803, 803], "M": [58, 59, 75, 75, 75, 76, 80, 81, 82, 84, 88, 88, 90, 91, 98, 99, 106, 107, 111, 120, 124, 128, 129, 133, 147, 149, 151, 155, 165, 172, 173, 180, 210, 212, 216, 226, 226, 231, 237, 239, 243, 244, 244, 252, 253, 260, 282, 290, 298, 302, 308, 311, 329, 333, 341, 346, 352, 367, 369, 387, 394, 403, 404, 407, 413, 420, 434, 436, 447, 451, 471, 472, 549, 552, 579, 580, 586, 595, 610, 611, 618, 621, 621, 629, 690, 696, 719, 729, 774, 783], "L": [59, 59, 75, 75, 76, 76, 82, 82, 82, 82, 88, 88, 90, 90, 101, 101, 102, 102, 112, 112, 127, 127, 133, 133, 152, 152, 156, 156, 168, 168, 170, 170, 219, 219, 219, 219, 222, 222, 234, 234, 247, 247, 247, 247, 258, 258, 286, 286, 304, 304, 314, 314, 323, 323, 345, 345, 355, 355, 381, 381, 401, 401, 409, 409, 411, 411, 434, 434, 453, 453, 470, 470, 551, 551, 579, 579, 590, 590, 612, 612, 621, 621, 623, 623, 693, 693, 724, 724, 779, 779]}, "dispersion_cm-1": {"(ζ, 0, 0)": {"ζ = 0": [0, 0, 0, 39, 49, 49, 51, 51, 61, 61, 72, 76, 87, 89, 90, 96, 96, 101, 101, 101, 102, 104, 106, 106, 108, 120, 120, 122, 133, 157, 161, 161, 163, 164, 180, 180, 213, 222, 229, 229, 234, 254, 256, 267, 283, 283, 293, 308, 314, 324, 324, 324, 326, 327, 347, 347, 361, 364, 385, 385, 385, 390, 396, 411, 411, 411, 412, 416, 429, 432, 471, 521, 551, 552, 552, 552, 578, 578, 578, 605, 620, 620, 621, 628, 662, 698, 726, 740, 796, 801], "ζ = 1/4*": [43, 50, 62, 62, 70, 71, 75, 75, 82, 83, 88, 88, 92, 93, 94, 97, 100, 100, 104, 106, 108, 117, 120, 125, 125, 133, 137, 138, 151, 159, 165, 171, 177, 182, 184, 196, 217, 221, 224, 228, 243, 258, 268, 268, 275, 281, 287, 295, 305, 307, 317, 318, 321, 338, 345, 349, 351, 356, 369, 388, 388, 394, 402, 409, 413, 414, 421, 431, 439, 451, 464, 491, 550, 552, 569, 572, 578, 579, 602, 607, 621, 621, 625, 631, 676, 696, 724, 731, 787, 790], "ζ = 1/2": [58, 59, 75, 75, 75, 76, 80, 81, 82, 84, 88, 88, 90, 91, 98, 99, 106, 107, 111, 120, 124, 128, 129, 133, 147, 149, 151, 155, 165, 172, 173, 180, 210, 212, 216, 226, 226, 231, 237, 239, 243, 244, 244, 252, 253, 260, 282, 290, 298, 302, 308, 311, 329, 333, 341, 346, 352, 367, 369, 387, 394, 403, 404, 407, 413, 420, 434, 436, 447, 451, 471, 472, 549, 552, 579, 580, 586, 595, 610, 611, 618, 621, 621, 629, 690, 696, 719, 729, 774, 783]}, "(ζ, ζ, 0)": {"ζ = 0": [0, 0, 0, 39, 49, 49, 51, 51, 61, 61, 72, 76, 87, 89, 90, 96, 96, 101, 101, 101, 102, 104, 106, 106, 108, 120, 120, 122, 133, 157, 161, 161, 163, 164, 180, 180, 213, 222, 229, 229, 234, 254, 256, 267, 283, 283, 293, 308, 314, 324, 324, 324, 326, 327, 347, 347, 361, 364, 385, 385, 385, 390, 396, 411, 411, 411, 412, 416, 429, 432, 471, 521, 551, 552, 552, 552, 578, 578, 578, 605, 620, 620, 621, 628, 662, 698, 726, 740, 796, 801], "ζ = 1/3*": [59, 59, 74, 74, 75, 77, 77, 78, 87, 88, 92, 92, 99, 99, 101, 101, 111, 111, 126, 126, 132, 138, 139, 139, 149, 149, 163, 163, 163, 167, 187, 189, 192, 192, 205, 205, 226, 232, 232, 232, 240, 240, 271, 271, 274, 279, 290, 290, 295, 295, 312, 312, 314, 316, 340, 340, 347, 368, 381, 381, 396, 396, 401, 404, 425, 425, 443, 443, 446, 459, 459, 462, 552, 556, 576, 576, 596, 596, 610, 610, 612, 617, 630, 630, 695, 695, 728, 728, 768, 774], "ζ = 1/2": [58, 59, 75, 75, 75, 76, 80, 81, 82, 84, 88, 88, 90, 91, 98, 99, 106, 107, 111, 120, 124, 128, 129, 133, 147, 149, 151, 155, 165, 172, 173, 180, 210, 212, 216, 226, 226, 231, 237, 239, 243, 244, 244, 252, 253, 260, 282, 290, 298, 302, 308, 311, 329, 333, 341, 346, 352, 367, 369, 387, 394, 403, 404, 407, 413, 420, 434, 436, 447, 451, 471, 472, 549, 552, 579, 580, 586, 595, 610, 611, 618, 621, 621, 629, 690, 696, 719, 729, 774, 783]}, "(0, 0, ζ)": {"ζ = 0": [0, 0, 0, 39, 49, 49, 51, 51, 61, 61, 72, 81, 87, 89, 89, 90, 96, 101, 101, 102, 102, 106, 106, 108, 120, 120, 122, 122, 133, 139, 157, 161, 161, 164, 180, 180, 213, 222, 222, 229, 229, 254, 256, 270, 283, 283, 293, 293, 324, 324, 324, 324, 327, 327, 347, 347, 359, 385, 385, 385, 390, 396, 396, 411, 411, 412, 412, 416, 418, 429, 520, 521, 551, 551, 552, 552, 578, 578, 578, 578, 620, 620, 621, 621, 662, 662, 737, 740, 801, 804], "ζ = 1/4*": [13, 13, 35, 44, 44, 47, 54, 54, 63, 63, 72, 79, 81, 87, 89, 89, 97, 97, 97, 102, 102, 104, 104, 105, 121, 121, 122, 122, 138, 140, 154, 155, 164, 164, 177, 177, 223, 223, 225, 228, 228, 254, 256, 263, 285, 285, 292, 292, 322, 322, 324, 324, 331, 331, 344, 344, 362, 378, 388, 388, 395, 395, 396, 411, 411, 411, 412, 412, 423, 428, 520, 521, 551, 551, 552, 552, 578, 578, 578, 578, 620, 620, 621, 621, 662, 662, 738, 739, 802, 804], "ζ = 1/2": [30, 30, 30, 30, 61, 61, 61, 61, 63, 63, 63, 63, 81, 81, 92, 92, 92, 92, 100, 100, 103, 103, 103, 103, 122, 122, 122, 122, 145, 145, 147, 147, 171, 171, 171, 171, 225, 225, 225, 225, 246, 246, 255, 255, 289, 289, 289, 289, 322, 322, 322, 322, 338, 338, 338, 338, 370, 370, 392, 392, 392, 392, 403, 403, 411, 411, 411, 411, 426, 426, 521, 521, 551, 551, 551, 551, 578, 578, 578, 578, 620, 620, 620, 620, 662, 662, 739, 739, 803, 803]}}, "density_of_states": {"bin_width_cm-1": 50, "percent_of_modes": [1, 16, 13, 8, 8, 7, 8, 6, 8, 3, 0, 7, 6, 2, 2, 2, 0]}, "mean_frequency_cm-1": 311, "mean_frequency_by_element_cm-1": {"Ba": 94, "Sc": 309, "Te": 260, "O": 389}, "debye_temperature_of_the_mean_frequency_K": 596, "widest_gap_cm-1": 30, "branch_groups": [{"branches": 72, "range_cm-1": [0, 521], "kinetic_energy_percent": {"O": 52, "Ba": 25, "Sc": 16}}, {"branches": 12, "range_cm-1": [549, 632], "kinetic_energy_percent": {"O": 92}}, {"branches": 2, "range_cm-1": [662, 698], "kinetic_energy_percent": {"O": 97}}, {"branches": 2, "range_cm-1": [719, 740], "kinetic_energy_percent": {"O": 91}}, {"branches": 2, "range_cm-1": [768, 804], "kinetic_energy_percent": {"O": 92}}], "zero_point_energy_meV_per_atom": 57.8, "vibrational_free_energy_meV_per_atom": {"50 K": 57, "100 K": 55, "200 K": 42, "298 K": 22, "600 K": -79, "1000 K": -270}, "vibrational_entropy_J_per_K_mol_atoms": {"50 K": 2.3, "100 K": 7.3, "200 K": 16.6, "298 K": 23.9, "600 K": 39.3, "1000 K": 51.6}, "isochoric_heat_capacity_J_per_K_mol_atoms": {"50 K": 4.7, "100 K": 10.0, "200 K": 16.7, "298 K": 20.0, "600 K": 23.4, "1000 K": 24.4}, "isochoric_specific_heat_at_298_K_J_per_g_K": 0.389, "mean_on_site_force_constant_N_per_m": {"Ba": 87, "Sc": 295, "Te": 746, "O": 179}, "rms_displacement_along_one_axis_at_298_K_Å": {"Ba": 0.09, "Sc": 0.065, "Te": 0.059, "O": 0.101}, "rms_displacement_along_one_axis_at_0_K_Å": {"Ba": 0.038, "Sc": 0.039, "Te": 0.029, "O": 0.062}, "rms_displacement_by_axis_at_298_K_Å": {"Ba": {"c": 0.099, "perpendicular to c": 0.086}, "Sc": {"c": 0.062, "perpendicular to c": 0.066}, "Te": {"c": 0.056, "perpendicular to c": 0.06}, "O": {"c": 0.099, "perpendicular to c": 0.102}}}, "structure": {"cell": {"a": 5.89, "c": 14.598}, "sites": [["Ba", "2a", 0, 0, 0], ["Ba", "2b", "1/3", "2/3", 0.1515], ["Ba", "2b", "1/3", "2/3", 0.836], ["Sc", "2a", 0, 0, 0.2405], ["Sc", "2b", "1/3", "2/3", 0.5986], ["Te", "2b", "1/3", "2/3", 0.4018], ["O", "6c", 0.1631, 0.8369, 0.6629], ["O", "6c", 0.1765, 0.8235, 0.3286], ["O", "6c", 0.4838, 0.5162, 0.4839]], "relaxed_in": "r²SCAN", "starting_structure": "a guess, made by putting other elements into another crystal's structure, and relaxing or resizing it with learned potentials"}, "ground_state": {"method": "r²SCAN", "program": "dft", "energy_above_hull_meV_per_atom": 0, "magnetic_order": "none"}, "notes_on_the_results": {"notes": ["The zone's boundary is listed only where a wave doubles the cell. The softest mode there has 52% of its kinetic energy on Ba, 21% on O, 16% on Te and 11% on Sc, and moves the atoms mostly perpendicular to c. O moves furthest."]}, "run_times": {"this_property": ["r²SCAN single point (30 atoms, 32 k-points): 25 s on 4 vCPUs (AMD EPYC).", "r²SCAN single point, 90 runs: from 12 s (30 atoms, 32 k-points) to 33 s (60 atoms, 16 k-points) on 16 vCPUs (AMD EPYC), summing to 36 min.", "r²SCAN DFPT permittivity and Born charges with their ground state (30 atoms, 32 k-points, further k-points of its own for the field's response): 28 s on 16 vCPUs (AMD EPYC).", "phonopy, phonon spectrum and thermal properties from given force constants (30 atoms): 7 s on 4 vCPUs (AMD EPYC).", "phonopy, phonon density of states from given force constants (30 atoms): 4 s on 4 vCPUs (AMD EPYC).", "phonopy, phonon dispersion from given force constants (30 atoms): 3 s on 4 vCPUs (AMD EPYC).", "Together these used 9.6 vCPU-hours."]}}